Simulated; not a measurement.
{"formula": "FrNb(PO4)2", "space_group": "C2/m", "property": "band gap", "method": {"name": "HSE06, without phonons or spin–orbit coupling, but for the values that name the coupling", "program": "dft"}, "notes": ["The change that spin–orbit coupling makes to the gap is from HSE06 made self-consistent with it.", "Coordinates of k are in the reciprocal axes of the conventional cell.", "The remaining notes are on the crystal's structure and ground state.", "Nearly all the compounds of Fr from which the hull is built are copies of like elements' compounds, so a missing competing phase is likelier than usual."], "structure": {"cell": {"a": 8.768, "b": 5.263, "c": 9.067, "beta": 93.38}, "sites": [["Fr", "2a", 0, 0, 0], ["Nb", "2c", 0, 0, 0.5], ["P", "4i", 0.356, 0, 0.688], ["O", "4i", 0.2101, 0, 0.5809], ["O", "4i", 0.3227, 0, 0.846], ["O", "8j", 0.0498, 0.2641, 0.3558]], "relaxed_in": "r²SCAN", "starting_structure": "a guess, made by putting other elements into another crystal's structure, with its cell estimated from like compounds, by learned potentials and a fit to DFT's volumes"}, "values": {"band_gap_eV": 4.22, "gap_type": "indirect", "valence_top_at": "zone-boundary point k = (1, 0, −0.5)", "conduction_bottom_at": "Γ", "least_direct_gap_eV": 4.34, "least_direct_gap_at": "zone-boundary point k = (0, 0, 0.5)", "band_gap_with_spin_orbit_eV": 4.18, "least_direct_gap_with_spin_orbit_eV": 4.31}, "ground_state": {"method": "r²SCAN", "program": "dft", "energy_above_hull_meV_per_atom": 0, "band_gap_eV": 3.15, "band_gap_with_spin_orbit_eV": 3.13, "magnetic_order": "none"}, "notes_on_the_results": {"on_the_method": {"known_error": "In our tests on 35 oxides of early transition metals to which it gave over 4 eV, HSE06's gap was always wider than the measured one, mostly an edge of absorption, by 1.0 eV on average."}}, "run_times": {"this_property": ["HSE06 single point with band energies (12 atoms, 30 k-points, bands at 4 k-points): 27 s on 16 vCPUs (Intel Xeon).", "HSE06 single point (12 atoms, 24 k-points): 14 s on 16 vCPUs (Intel Xeon).", "HSE06+SOC single point (12 atoms, 24 k-points): 3.2 min on 32 vCPUs (Intel Xeon).", "Together these used 1.9 vCPU-hours."]}}